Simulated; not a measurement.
{"series": "Paramagnetic pairs with La on a site of Hf in Hf₀.₅Zr₀.₅O₂ in hafnia's polar orthorhombic form, with Hf and Zr in alternate (001) planes, at the charge +1", "what_changes": "its partner (a small v is a vacancy)", "about": "These values are gathered from the members' own records, and the series may have further members that aren't given here. A pair of members is compared in the methods that have both. The methods disagree on it if two put it in opposite orders, each by more than any stated margin, and it's otherwise too close to tell if one is within that margin. Signs are counted likewise. A percentage is null where the mean size is within the margin. Agreement between methods doesn't show that they're right.", "quantities": [{"quantity": "the principal hyperfine coupling of ¹⁷⁷Hf, for the shell and along the axis where it's largest in HSE06, in MHz", "methods_and_checks": ["These are calculated by DFT in VASP, in HSE06, a dielectric-dependent PBE0, r²SCAN and PBEsol, all at HSE06's static structure, with no spin–orbit coupling. Even in the hybrids, a small isotropic part can be off by tens of per cent or more for that reason, as each record's tests on radicals show. Each cell has one k-point. For the same spin density a coupling goes as 1/S. Against measured couplings, HSE06's median error in size was 7% for nuclei other than transition-metal guests' own, which passed our check, and 39% for those, which missed it: d³ and d⁵ ions were too small, and the d⁷ and d⁸ ions of Co, Ni and Cu too large."], "members": [{"member": "F_O, S = 1/2", "note": "on site 1 of O's 4 kinds (1 Hf and 2 Zr at a mean 2.11 Å in the crystal); a small coupling of Zr is rough; perhaps not the lowest state", "HSE06": -27.4, "DD-PBE0": -25.8, "r²SCAN": -23.7, "PBEsol": -19.0}, {"member": "H_i, S = 1/2", "note": "a small coupling of Zr is rough; perhaps not the lowest state", "HSE06": -27.1, "DD-PBE0": -25.6, "r²SCAN": -23.4, "PBEsol": -18.6}, {"member": "N_O, S = 1/2", "note": "on site 4 of O's 4 kinds (2 Hf and 2 Zr at a mean 2.19 Å in the crystal); a small coupling of Zr is rough; never the lowest charge", "HSE06": -11.0, "DD-PBE0": -10.5, "r²SCAN": -12.1, "PBEsol": -9.05}, {"member": "Ta_Hf, S = 1/2", "note": "a small coupling of Zr is rough; perhaps not the lowest state", "HSE06": -27.4, "DD-PBE0": -25.8, "r²SCAN": -23.5, "PBEsol": -18.9}], "agreement": {"margin": 1.0, "all methods": {"on_each_member's_sign": {"agree": 4, "disagree": 0}, "on_each_pair's_order": {"agree": 3, "disagree": 0, "too_close_to_tell": 3}}, "DD-PBE0 against HSE06": {"on_each_member's_sign": {"agree": 4, "disagree": 0}, "on_each_pair's_order": {"agree": 3, "disagree": 0, "too_close_to_tell": 3}, "mean_difference": 1.3, "mean_absolute_difference_as_percent_of_the_mean_size": 5.6, "mean_absolute_difference_in_changes_between_members_as_percent_of_their_mean_size": 6.9}, "r²SCAN against HSE06": {"on_each_member's_sign": {"agree": 4, "disagree": 0}, "on_each_pair's_order": {"agree": 3, "disagree": 0, "too_close_to_tell": 3}, "mean_difference": 2.55, "mean_absolute_difference_as_percent_of_the_mean_size": 13.3, "mean_absolute_difference_in_changes_between_members_as_percent_of_their_mean_size": 30.3}, "PBEsol against HSE06": {"on_each_member's_sign": {"agree": 4, "disagree": 0}, "on_each_pair's_order": {"agree": 3, "disagree": 0, "too_close_to_tell": 3}, "mean_difference": 6.84, "mean_absolute_difference_as_percent_of_the_mean_size": 29.4, "mean_absolute_difference_in_changes_between_members_as_percent_of_their_mean_size": 39.9}}}, {"quantity": "the principal hyperfine coupling of ¹⁷O, for the shell and along the axis where it's largest in HSE06, in MHz", "methods_and_checks": ["These are calculated by DFT in VASP, in HSE06, a dielectric-dependent PBE0, r²SCAN and PBEsol, all at HSE06's static structure, with no spin–orbit coupling. Even in the hybrids, a small isotropic part can be off by tens of per cent or more for that reason, as each record's tests on radicals show. Each cell has one k-point. For the same spin density a coupling goes as 1/S. Against measured couplings, HSE06's median error in size was 7% for nuclei other than transition-metal guests' own, which passed our check, and 39% for those, which missed it: d³ and d⁵ ions were too small, and the d⁷ and d⁸ ions of Co, Ni and Cu too large."], "members": [{"member": "F_O, S = 1/2", "note": "on site 1 of O's 4 kinds (1 Hf and 2 Zr at a mean 2.11 Å in the crystal); a small coupling of Zr is rough; perhaps not the lowest state", "HSE06": -232.0, "DD-PBE0": -224.0, "r²SCAN": -243.0, "PBEsol": -178.0}, {"member": "H_i, S = 1/2", "note": "a small coupling of Zr is rough; perhaps not the lowest state", "HSE06": -231.0, "DD-PBE0": -223.0, "r²SCAN": -242.0, "PBEsol": -177.0}, {"member": "N_O, S = 1/2", "note": "on site 4 of O's 4 kinds (2 Hf and 2 Zr at a mean 2.19 Å in the crystal); a small coupling of Zr is rough; never the lowest charge", "HSE06": -104.0, "DD-PBE0": -101.0, "r²SCAN": -110.0, "PBEsol": -86.4}, {"member": "Ta_Hf, S = 1/2", "note": "a small coupling of Zr is rough; perhaps not the lowest state", "HSE06": -232.0, "DD-PBE0": -223.0, "r²SCAN": -243.0, "PBEsol": -177.0}], "agreement": {"margin": 1.0, "all methods": {"on_each_member's_sign": {"agree": 4, "disagree": 0}, "on_each_pair's_order": {"agree": 3, "disagree": 0, "too_close_to_tell": 3}}, "DD-PBE0 against HSE06": {"on_each_member's_sign": {"agree": 4, "disagree": 0}, "on_each_pair's_order": {"agree": 3, "disagree": 0, "too_close_to_tell": 3}, "mean_difference": 7.0, "mean_absolute_difference_as_percent_of_the_mean_size": 3.5, "mean_absolute_difference_in_changes_between_members_as_percent_of_their_mean_size": 4.7}, "r²SCAN against HSE06": {"on_each_member's_sign": {"agree": 4, "disagree": 0}, "on_each_pair's_order": {"agree": 3, "disagree": 0, "too_close_to_tell": 3}, "mean_difference": -9.75, "mean_absolute_difference_as_percent_of_the_mean_size": 4.9, "mean_absolute_difference_in_changes_between_members_as_percent_of_their_mean_size": 3.9}, "PBEsol against HSE06": {"on_each_member's_sign": {"agree": 4, "disagree": 0}, "on_each_pair's_order": {"agree": 3, "disagree": 0, "too_close_to_tell": 3}, "mean_difference": 45.1, "mean_absolute_difference_as_percent_of_the_mean_size": 22.6, "mean_absolute_difference_in_changes_between_members_as_percent_of_their_mean_size": 29.1}}}, {"quantity": "the principal hyperfine coupling of ⁹¹Zr, for the shell and along the axis where it's largest in HSE06, in MHz", "methods_and_checks": ["These are calculated by DFT in VASP, in HSE06, a dielectric-dependent PBE0, r²SCAN and PBEsol, all at HSE06's static structure, with no spin–orbit coupling. Even in the hybrids, a small isotropic part can be off by tens of per cent or more for that reason, as each record's tests on radicals show. Each cell has one k-point. For the same spin density a coupling goes as 1/S. Against measured couplings, HSE06's median error in size was 7% for nuclei other than transition-metal guests' own, which passed our check, and 39% for those, which missed it: d³ and d⁵ ions were too small, and the d⁷ and d⁸ ions of Co, Ni and Cu too large."], "members": [{"member": "F_O, S = 1/2", "note": "on site 1 of O's 4 kinds (1 Hf and 2 Zr at a mean 2.11 Å in the crystal); a small coupling of Zr is rough; perhaps not the lowest state", "HSE06": -26.0, "DD-PBE0": -25.4, "r²SCAN": -24.0, "PBEsol": -20.0}, {"member": "H_i, S = 1/2", "note": "a small coupling of Zr is rough; perhaps not the lowest state", "HSE06": -25.8, "DD-PBE0": -25.6, "r²SCAN": -23.7, "PBEsol": -20.6}, {"member": "N_O, S = 1/2", "note": "on site 4 of O's 4 kinds (2 Hf and 2 Zr at a mean 2.19 Å in the crystal); a small coupling of Zr is rough; never the lowest charge", "HSE06": 10.6, "DD-PBE0": 10.1, "r²SCAN": 10.7, "PBEsol": 9.18}, {"member": "Ta_Hf, S = 1/2", "note": "a small coupling of Zr is rough; perhaps not the lowest state", "HSE06": -24.8, "DD-PBE0": -24.7, "r²SCAN": -23.0, "PBEsol": -19.9}], "agreement": {"margin": 1.0, "all methods": {"on_each_member's_sign": {"agree": 4, "disagree": 0}, "on_each_pair's_order": {"agree": 3, "disagree": 0, "too_close_to_tell": 3}}, "DD-PBE0 against HSE06": {"on_each_member's_sign": {"agree": 4, "disagree": 0}, "on_each_pair's_order": {"agree": 3, "disagree": 0, "too_close_to_tell": 3}, "mean_difference": 0.1, "mean_absolute_difference_as_percent_of_the_mean_size": 1.6, "mean_absolute_difference_in_changes_between_members_as_percent_of_their_mean_size": 3.1}, "r²SCAN against HSE06": {"on_each_member's_sign": {"agree": 4, "disagree": 0}, "on_each_pair's_order": {"agree": 3, "disagree": 0, "too_close_to_tell": 3}, "mean_difference": 1.5, "mean_absolute_difference_as_percent_of_the_mean_size": 6.9, "mean_absolute_difference_in_changes_between_members_as_percent_of_their_mean_size": 5.6}, "PBEsol against HSE06": {"on_each_member's_sign": {"agree": 4, "disagree": 0}, "on_each_pair's_order": {"agree": 3, "disagree": 0, "too_close_to_tell": 3}, "mean_difference": 3.67, "mean_absolute_difference_as_percent_of_the_mean_size": 20.1, "mean_absolute_difference_in_changes_between_members_as_percent_of_their_mean_size": 20.4}}}]}